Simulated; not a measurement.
{"formula": "MnTa2S5", "space_group": "Cmcm", "property": "magnetic ground state among collinear orders", "method": {"name": "r²SCAN+rVV10", "program": "dft", "known_error": "On metals of V to Ni other than oxides and halides in our tests, it told rightly whether a magnet has a net moment or is an antiferromagnet in 82 of 96, made strong magnets' net moments 14% too large on average, and gave moments to 13 of 22 that have no magnetic order. Its competing phases and elements may have used any of our builds. Put on one zero, their energies agreed within 0.13 meV per atom in nine of ten, but about one magnetic run in fifty ended in another state."}, "notes": ["The moments are spins alone, and a site's is that within a sphere whose radius is about 0.4 of its atom's shortest bond.", "The values with spin–orbit coupling rest on a further run, with no atom moved and the spins started along c. All the others leave it out.", "Plain r²SCAN's moments in the antiferromagnetic metals that we tested were about right where the measured ones are large, but 1 to 2 μB too high where those are about 2 μB or less. Plain r²SCAN also gives moments, small or large, to many metals that have no magnetic order."], "caution": "Some of these results are doubtful; see the notes after them.", "structure": {"cell": {"a": 3.416, "b": 12.658, "c": 15.209}, "sites": [["Mn", "4c", 0, 0.1616, 0.25], ["Ta", "8f", 0, 0.2883, 0.6016], ["S", "4c", 0, 0.7854, 0.25], ["S", "8f", 0, 0.0738, 0.12], ["S", "8f", 0, 0.3437, 0.0578]], "relaxed_in": "r²SCAN+rVV10", "starting_structure": "a guess, made by putting other elements into another crystal's structure, and relaxing or resizing it with learned potentials"}, "values": {"magnetic_order": "antiferromagnetic", "kind_of_order_is_decided_in_this_method": true, "net_moment_μB_per_formula_unit": 0.0, "site_moments_μB": {"Mn": [2.95, -2.95]}, "with_spin_orbit": {"sizes_of_spin_moments_μB": {"Mn": 2.95}}, "without_it_on_the_same_k_points": {"sizes_of_spin_moments_μB": {"Mn": 2.95}}, "list_of_orders": [{"order": "the ground state's order (spins opposed in all of the Mn–Mn pairs at 3.45 Å, half at 6.57 Å and half at 8.18 Å)", "energy_meV_per_magnetic_atom": -0.4}, {"order": "parallel spins", "energy_meV_per_magnetic_atom": 0}, {"order": "spins opposed in none of the Mn–Mn pairs at 3.45 Å, all at 6.57 Å and none at 8.18 Å", "energy_meV_per_magnetic_atom": 1.0}, {"order": "spins opposed in none of the Mn–Mn pairs at 3.45 Å, none at 6.57 Å and half at 8.18 Å", "energy_meV_per_magnetic_atom": 7.3}]}, "ground_state": {"method": "r²SCAN+rVV10", "program": "dft", "energy_above_hull_meV_per_atom": 132}, "notes_on_the_results": {"notes": ["By their coarse meshes of k-points, the list's energies can be several meV off.", "Spins are opposed in all of the Mn–Mn pairs at 3.42 Å. The spins form (110) layers 1.1 to 2.2 Å apart, two up and two down.", "This is the lowest state found from nine collinear starts. The list's distances and energies, per Mn, are from rougher runs with fewer k-points, on the structure relaxed from parallel spins. With the two compared states relaxed and with the full k-points, this state lies 17.4 meV per Mn below parallel spins. The list leaves out further states, from +9.2 up.", "This order ends lower than in the list, after a relaxation that shifts atoms by up to 0.11 Å.", "The ground state's bands, in r²SCAN+rVV10, touch or overlap only slightly, and that functional can close a real gap."]}}